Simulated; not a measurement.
{"formula": "Fr5TlF6", "space_group": "C2/m", "property": "relaxed structure and formation energy", "method": {"name": "r²SCAN", "program": "our DFT code", "known_error": "On oxides and halides in our tests, it missed measured formation enthalpies by 0.07 eV per atom and volumes by 1% on average."}, "notes": ["A learned potential took the relaxation's first steps, and DFT finished it. No distortion of lower symmetry was looked for, except any that an order of spins or orbitals brings, so the crystal may be unstable against one.", "The values with spin–orbit coupling rest on a further run, with no atom moved. All the others leave it out. In our tests on six compounds, our DFT code and VASP differed by 0.01 eV per atom on average in the coupling's effect on the formation energy.", "The hull is built from a list of measured and predicted phases of these elements, in the same method. Most of those were relaxed by a learned potential and then loosely by DFT, which in a few left the potential's cell as it was.", "A label such as Fr1 counts that element's sites, in the structure's order.", "The formation energy is relative to bcc Fr (a calculated form, as the solid has never been made), hcp Tl and F₂ molecules.", "Our list of phases has no other structure of this formula, so none was compared.", "Nearly all the compounds of Fr from which the hull is built are copies of like elements' compounds, so a missing competing phase is likelier than usual.", "Francium has no stable isotope, so this crystal is radioactive.", "Without spin–orbit coupling, the gap in r²SCAN of a halide of Tl or Pb is typically about 10% too narrow.", "With spin–orbit coupling a gap in r²SCAN is usually too narrow, so it needn't be nearer the real one than the gap without."], "values": {"formation_energy_eV_per_atom": -2.596, "energy_above_hull_meV_per_atom": 22, "band_gap_eV": 5.16, "gap_is_direct": false, "least_direct_gap_eV": 5.2, "density_g_per_cm3": 7.11, "volume_Å3_per_atom": 27.91, "magnetic_order": "none", "formation_energy_with_spin_orbit_eV_per_atom": -2.584, "band_gap_with_spin_orbit_eV": 4.85, "least_direct_gap_with_spin_orbit_eV": 4.85, "dimensions_of_bonding": 3, "is_polar": false, "nearest_neighbours_Å": {"Tl–F": 2.86, "Fr–F": 3.0}, "neighbours": {"Fr1": "6 F (4 at 3.02 and 2 at 3.19 Å) [FrF₆ octahedron, angles 84 to 96°]", "Fr2": "6 F (2 at 3.00, 2 at 3.02 and 2 at 3.20 Å) [FrF₆ octahedron, angles 84 to 93°]", "Fr3": "6 F (4 at 3.06 and 2 at 3.07 Å) [FrF₆ octahedron, angles 84 to 93°]", "Tl": "6 F (4 at 2.86 and 2 at 2.88 Å) [TlF₆ octahedron]", "F1": "1 Tl at 2.88 Å and 5 Fr (2 at 3.00, 2 at 3.07 and 1 at 3.19 Å)", "F2": "1 Tl at 2.86 Å and 5 Fr (2 at 3.02, 2 at 3.06 and 1 at 3.20 Å)"}, "lowest_mixture_of_other_formulas": [{"formula": "FrF", "space_group": "Fm-3m", "share_of_atoms": 0.5, "formation_energy_eV_per_atom": -2.761, "structure_is_by_analogy": true}, {"formula": "Fr2TlF3", "space_group": "Cmcm", "share_of_atoms": 0.5, "formation_energy_eV_per_atom": -2.475, "structure_is_by_analogy": true}], "energy_above_that_mixture_meV_per_atom": 22}, "structure": {"cell": {"a": 7.439, "b": 12.873, "c": 7.421, "beta": 109.53}, "sites": [["Fr", "2a", 0, 0, 0], ["Fr", "4g", 0, 0.3337, 0], ["Fr", "4h", 0, 0.1667, 0.5], ["Tl", "2d", 0, 0.5, 0.5], ["F", "4i", 0.2677, 0, 0.742], ["F", "8j", 0.2361, 0.3436, 0.7394]], "relaxed_in": "r²SCAN", "before_relaxation": {"source": "a guess, made by putting other elements into another crystal's structure, with its cell estimated from like compounds, by learned potentials and a fit to DFT's volumes", "space_group": "C2/m", "cell": {"a": 7.489, "b": 12.971, "c": 7.472, "beta": 109.49}, "sites": [["Fr", "2a", 0, 0, 0], ["Fr", "4g", 0, 0.3339, 0], ["Fr", "4h", 0, 0.1669, 0.5], ["Tl", "2d", 0, 0.5, 0.5], ["F", "4i", 0.2622, 0, 0.7433], ["F", "8j", 0.2408, 0.3406, 0.7437]]}}, "notes_on_the_results": {"notes": ["The relaxed crystal is itself among the listed phases, one built by analogy with a form of Cs₅TlF₆.", "No moments survive from a start with parallel spins.", "The band gap is indirect, from a point near k = (0.36, 1, −0.15) to a point near k = (0, 0.55, 0). The least direct gap lies at the zone-boundary point k = (0, 0, 0.5). Here k is in the reciprocal axes of the conventional cell."]}, "run_times": {"relaxation_and_ground_state": ["The learned potential PET-MAD, first guess at the structure, which DFT may not use (12 atoms): 12 s on 4 vCPUs (Intel Xeon).", "Our DFT code, r²SCAN single point, 3 runs (12 atoms): from 21 s (3×3×3 k-mesh) to 59 s (5×5×5 k-mesh) on 4 vCPUs (Intel Xeon), summing to 2.1 min.", "Our DFT code, r²SCAN relaxation (12 atoms, 3×3×3 k-mesh, 4 steps): 66 s on 4 vCPUs (Intel Xeon).", "Our DFT code, r²SCAN single point with band energies (12 atoms, 3×3×3 k-mesh, bands at 78 k-points): 24 s on 16 vCPUs (Intel Xeon).", "Our DFT code, r²SCAN single point with band energies, 2 runs (12 atoms, 3×3×3 k-mesh): 35 s (bands at 17 k-points) and 54 s (bands at 48 k-points) on 4 vCPUs (Intel Xeon).", "Our DFT code, r²SCAN+SOC single point with band energies, 2 runs (12 atoms, 3×3×3 k-mesh): 75 s (bands at 12 k-points) and 19 min (with a search for the band edges over many further k-points) on 16 vCPUs (Intel Xeon).", "Together these used 5.8 vCPU-hours."]}}